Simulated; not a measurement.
{"formula": "Ag2ZnGeTe4", "space_group": "I-42m", "property": "band gap", "method": {"name": "HSE06, without phonons or spin–orbit coupling, but for the values that name the coupling", "program": "our DFT code", "known_error": "In our tests on 80 compounds of Cu or Ag, HSE06 missed the measured gap by 0.35 eV on average, and was usually too narrow."}, "notes": ["The change that spin–orbit coupling makes to the gap is from HSE06 made self-consistent with it.", "The remaining notes are on the crystal's structure and ground state.", "r²SCAN+rVV10 puts Cu's and Ag's filled d levels too high, so such a compound's gap is typically 0.6 to 1.1 eV too narrow, and can close."], "caution": "Some of these results are doubtful; see the notes after them.", "values": {"band_gap_eV": 0.34, "gap_type": "direct", "valence_top_at": "Γ", "conduction_bottom_at": "Γ", "least_direct_gap_eV": 0.34, "band_gap_with_spin_orbit_eV": 0.09, "least_direct_gap_with_spin_orbit_eV": 0.09}, "structure": {"cell": {"a": 6.111, "c": 12.88}, "sites": [["Ag", "4d", 0, 0.5, 0.25], ["Zn", "2a", 0, 0, 0], ["Ge", "2b", 0, 0, 0.5], ["Te", "8i", 0.2467, 0.2467, 0.3809]], "relaxed_in": "r²SCAN+rVV10", "starting_structure": "a guess, made by putting other elements into a known structure and scaling its cell"}, "ground_state": {"method": "r²SCAN+rVV10", "program": "our DFT code", "energy_above_hull_meV_per_atom": 30, "band_gap_eV": 0.0, "band_gap_with_spin_orbit_eV": 0.0, "magnetic_order": "none"}, "repeats": [{"of": "relaxation and ground state", "report": ["VASP relaxed Ag₂ZnGeTe₄ again in r²SCAN+rVV10, from our DFT code's structure but with its own starting spins, with VASP's own PAW files and energies of the elements. Our DFT code's values are in brackets.", "It has space group I-42m, with a = 6.115 Å (6.111 Å), c = 12.894 Å (12.880 Å), and no atom shifted by more than 0.003 Å within the cell.", "Formation energy: −0.152 eV per atom (−0.152).", "Volume: 30.13 Å³ per atom (30.06).", "Gap in HSE06: 0.32 eV (0.34).", "Gap in r²SCAN+rVV10: 0.00 eV (0.00).", "For the gap, VASP ran HSE06 on a coarse k-mesh. Its gap is corrected by the change in our DFT code's from that mesh to the ground state's, which is −0.04 eV."], "run_times": {"this_calculation": ["The learned potential PET-OMat, finite-difference Hessian to precondition DFT's relaxation (8 atoms): 11 s on 4 vCPUs (Intel Xeon).", "Our DFT code, HSE06 single point with band energies (8 atoms, 16 k-points, bands at 1 k-point): 17 s on 16 vCPUs (AMD EPYC)."]}}], "notes_on_the_results": {"notes": ["In so narrow a gap the coupling may have inverted the bands, which this calculation doesn't check.", "The remaining notes are on the crystal's structure and ground state.", "Another structure of this formula, one built by analogy with a form of Ag₂ZnGeS₄, in space group I-4, lies 30 meV per atom below the crystal."]}, "run_times": {"this_property": ["Our DFT code, HSE06 single point with band energies, 3 runs (8 atoms, 75 k-points, bands at 3 k-points): 41 to 49 s each on 16 vCPUs (AMD EPYC), summing to 2.3 min.", "Our DFT code, HSE06 single point (8 atoms, 75 k-points): 49 s on 16 vCPUs (AMD EPYC).", "Our DFT code, HSE06+SOC single point with band energies, 4 runs (8 atoms, 75 k-points): from 4.8 min to 5.4 min (both of those: bands at 3 k-points) on 32 vCPUs (AMD EPYC), summing to 20 min.", "Together these used 12 vCPU-hours."]}}